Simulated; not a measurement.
{"material": "Fm-3m Cs₂ZrCl₆(111) on R-3m RbPrSe₂(0001)", "family": "junctions of semiconductors and insulators", "design": {"substrate": "RbPrSe2", "film": "Cs2ZrCl6", "fit": 1}, "method": "One abrupt interface between two stoichiometric slabs in vacuum, at 0 K, with the film strained to the substrate. Indices are on the axes of each space group's standard setting. Each crystal was relaxed beforehand in r²SCAN+rVV10 in VASP. The learned potential PET-MAD ranked its faces and endings, and with D3 chose the arrangement, and but for magnetic metals and some other magnets set the film's thinning and inner displacements and each slab's far face, which DFT holds as they are. r²SCAN+rVV10 in our DFT code (PAW, 480 eV, dipole correction) relaxed up to 6 Å on each side of the interface, and the same atoms of each slab alone, for up to three pairs of endings. The values are those of the pair with the highest work of separation less the cost of its two cuts, which is the potential's less what the bare slabs gain in DFT. Band edges are those of the unstrained bulk crystals in HSE06, plus any spin–orbit shift from r²SCAN in VASP, lined up by the atoms' potentials in each slab's middle, and followed to the interface along any field there.", "check_against_measurements": {"summary": "The valence offsets were compared with published measurements on 103 pairs, whatever face was measured, and the conduction offsets on 40, many of them derived from measured gaps. They were 0.91 and 0.93 eV off (root mean square). Half of the valence offsets were within 0.38 eV, but 19 missed by over 1 eV, and the worst by 3.9 eV. Sorted afterwards, those with a face that is said to be made neutral by a partly filled plane, or with a warning of a field, did no better than predicting no change, and those with a gap of over 6 eV were about 1.2 eV off. The work and the dipole are unchecked. About a fifth of the library was added after this comparison: most of its magnets, ordered alloys and semimetals, every crystal of over 24 atoms, and those with Pr, Nd or a noble gas.", "properties": {"valence offset": {"bar": "missed, with a mean error in a change of 0.92 eV, against a bar of 0.35 and 1.76 for predicting no change", "least_change_taken_as_resolved": "0.95 eV"}, "conduction offset": {"bar": "missed, with a mean error in a change of 0.70 eV, against a bar of 0.35 and 1.42 for predicting no change", "least_change_taken_as_resolved": "0.95 eV"}}}, "known_limit": "Our DFT code often warns that a k-mesh, which is shifted off Γ, lacks the crystal's symmetry. For 107 bulk crystals with that warning, the HSE06 gaps were within 0.1 eV of VASP's. Its effect on the slabs is untested.", "warnings": ["The 4f electrons of Pr are held in the core, as for a trivalent atom, by pslibrary's PAW files with an added f projector that was set by agreement with VASP.", "In real RbPrSe₂, 4f levels can lie inside this gap, which may then be narrower, and neither code has them.", "Nothing tests how far the two crystals would react in time, or whether this interface could be grown. Other faces, endings or oxygen contents can give very different values."], "caution": "Some of these results are doubtful; see the notes after them.", "substrate": {"formula": "RbPrSe2", "space_group": "R-3m", "lattice_lengths_A": [4.378, 4.378, 23.768], "face": "(0001)", "cells_in_the_ending": 2, "outer_planes_before_relaxing": "Rb, Se₂ at 2.3 Å", "on_the_relaxed_bare_face": "each element's outermost atom lies at a depth of 0.0 Å for Rb, 2.0 Å for Se and 3.6 Å for Pr", "hse06_gap_eV": 2.51, "r2scan_rvv10_gap_without_spin_orbit_coupling_eV": 2.19, "spin_orbit_coupling_included": true, "bare_ionisation_energy_eV": 2.29, "bare_electron_affinity_eV": -0.23}, "film": {"formula": "Cs2ZrCl6", "space_group": "Fm-3m", "lattice_lengths_A": [10.317, 10.317, 10.317], "face": "(111)", "cells_in_the_ending": 1, "outer_planes_before_relaxing": "CsCl₃, Zr at 1.5 Å, CsCl₃ at 2.9 Å", "on_the_relaxed_bare_face": "each element's outermost atom lies at a depth of 0.0 Å for Cl, 0.2 Å for Cs and 1.4 Å for Zr", "note": "The lattice lengths are the unstrained crystal's, and the bare levels the strained film's.", "hse06_gap_eV": 4.92, "r2scan_rvv10_gap_without_spin_orbit_coupling_eV": 4.04, "spin_orbit_coupling_included": true, "bare_ionisation_energy_eV": 7.72, "bare_electron_affinity_eV": 2.8}, "fit": "2 cells of Cs₂ZrCl₆(111) on 6 of RbPrSe₂(0001), with [10-1] along [1-100], in 99.6 Å² and 144 atoms; the film is strained by +3.9% and +3.9% in the plane and −1.9% along its normal", "values": {"valence_offset_eV": -3.88, "conduction_offset_eV": -1.47, "work_of_separation_J_per_m2": 0.36, "shortest_distance_across_A": 3.25, "interface_dipole_eV": 1.55, "alignment": "staggered (type II), with the lower conduction edge in Cs₂ZrCl₆ and the higher valence edge in RbPrSe₂"}, "standard_errors": {}, "definitions": {"valence_offset_eV": "The film's valence edge less the substrate's.", "conduction_offset_eV": "The film's conduction edge less the substrate's.", "work_of_separation_J_per_m2": "The energy to part the interface into two relaxed slabs, with the film still strained.", "shortest_distance_across_A": "The shortest distance between an atom of the substrate and one of the film.", "interface_dipole_eV": "How far joining raises the film's levels against the substrate's, from where a common vacuum level puts them."}, "search": ["the learned potential PET-MAD, with D3's dispersion, relaxed 32 placings, and has a work of separation of 0.45 J/m² for this one", "RbPrSe₂(0001) is made neutral by a partly filled outer plane, and ends, before relaxing and in 2 cells of its face, in Rb, Se₂ at 2.3 Å", "Cs₂ZrCl₆ ends, before relaxing and in one cell of its face, in CsCl₃, Zr at 1.5 Å, CsCl₃ at 2.9 Å", "the potential has no spin, and was given La in place of Pr"], "other_endings": [], "bonding": "shortest distance across 3.25 Å (Cl–Rb, the film's atom first); contacts within 1.17 times their covalent radii and 0.7 Å of both atoms' shortest: Cl–Rb 9.0 per nm² at 3.25–3.50 Å, Cs–Se 3.0 per nm² at 3.48–3.77 Å", "structure": {"cell_A": [[-6.567, -3.791, 0.0], [6.567, -11.374, 0.0], [0.0, 0.0, 60.48]], "symbols": "Rb Se Se Pr Pr Se Se Rb Rb Se Se Pr Pr Se Se Rb Rb Se Se Pr Pr Se Se Rb Rb Se Se Pr Pr Se Se Rb Rb Se Se Pr Pr Se Se Rb Rb Se Se Pr Pr Se Se Rb Rb Se Se Pr Pr Se Se Rb Rb Se Se Pr Pr Se Se Rb Rb Se Se Pr Pr Se Se Rb Cs Cl Cl Cl Zr Cl Cl Cl Cs Cs Cl Cl Cl Zr Cl Cl Cl Cs Cs Cl Cl Cl Zr Cl Cl Cl Cs Cs Cl Cl Cl Zr Cl Cl Cl Cs Cs Cl Cl Cl Zr Cl Cl Cl Cs Cs Cl Cl Cl Zr Cl Cl Cl Cs Cs Cl Cl Cl Zr Cl Cl Cl Cs Cs Cl Cl Cl Zr Cl Cl Cl Cs", "substrate_atoms": 72, "positions_from_the_learned_potential_A": [[-0.03, -7.6, 7.1], [-2.19, -8.85, 9.16], [-0.01, -5.06, 9.12], [2.21, -6.31, 10.76], [-2.21, -6.33, 10.79], [0.0, -7.58, 12.42], [-4.38, -7.58, 12.42], [0.0, -5.06, 14.75], [-2.19, -8.85, 14.75], [-2.19, -6.32, 17.09], [2.19, -6.32, 17.09], [-4.38, -7.58, 18.72], [0.0, -7.58, 18.72], [0.0, -5.06, 20.34], [-2.19, -8.85, 20.34], [2.19, -6.32, 22.68], [-2.19, -6.32, 22.68], [-0.02, -7.55, 24.98], [2.18, -3.79, 24.98], [-2.18, -8.86, 26.64], [0.01, -5.04, 26.65], [2.2, -6.29, 28.22], [-2.2, -6.3, 28.31], [0.11, -7.75, 30.32], [-2.22, -3.81, 7.1], [-4.38, -5.06, 9.16], [4.37, -12.64, 9.12], [0.02, -2.52, 10.76], [2.17, -13.91, 10.79], [-2.19, -3.79, 12.42], [-6.57, -3.79, 12.42], [-2.19, -1.26, 14.75], [-4.38, -5.06, 14.75], [-4.38, -2.53, 17.09], [0.0, -2.53, 17.09], [-6.57, -3.79, 18.72], [-2.19, -3.79, 18.72], [-2.19, -1.26, 20.34], [-4.38, -5.06, 20.34], [0.0, -2.53, 22.68], [-4.38, -2.53, 22.68], [-2.18, -3.8, 24.98], [-6.55, -3.81, 24.95], [-4.37, -5.06, 26.62], [4.37, -12.61, 26.6], [0.03, -2.5, 28.31], [2.2, -13.89, 28.16], [-2.25, -3.59, 30.49], [2.16, -11.39, 7.1], [-0.0, -12.64, 9.16], [2.18, -8.85, 9.12], [4.39, -10.1, 10.76], [-0.02, -10.12, 10.79], [2.19, -11.37, 12.42], [-2.19, -11.37, 12.42], [2.19, -8.85, 14.75], [0.0, -12.64, 14.75], [0.0, -10.11, 17.09], [4.38, -10.11, 17.09], [-2.19, -11.37, 18.72], [2.19, -11.37, 18.72], [2.19, -8.85, 20.34], [0.0, -12.64, 20.34], [4.38, -10.11, 22.68], [0.0, -10.11, 22.68], [2.19, -11.38, 24.94], [4.36, -7.56, 24.95], [-0.03, -12.63, 26.6], [2.18, -8.86, 26.62], [4.32, -10.11, 28.17], [-0.0, -10.16, 28.17], [-0.07, -14.83, 30.33], [-2.24, -3.39, 53.19], [0.97, -5.4, 53.38], [-5.6, -5.16, 53.38], [-2.1, -7.18, 53.38], [-0.06, -14.76, 52.0], [-1.06, -1.35, 50.54], [-1.07, -5.44, 50.53], [-4.61, -3.39, 50.53], [-4.43, -7.18, 50.52], [-0.06, -14.76, 47.48], [-3.43, -5.42, 47.49], [-3.42, -8.95, 47.49], [0.1, -3.39, 47.49], [-4.43, -7.18, 46.07], [1.13, -5.16, 44.65], [-5.45, -5.42, 44.65], [-2.41, -7.18, 44.65], [-2.25, -3.39, 44.66], [-4.44, -7.18, 41.64], [-1.24, -1.63, 41.65], [-1.23, -5.16, 41.64], [-4.27, -3.39, 41.65], [-2.25, -3.39, 40.23], [-3.25, -5.16, 38.81], [3.3, -13.0, 38.81], [-0.22, -3.39, 38.81], [-0.06, -14.77, 38.81], [-2.19, -3.46, 35.85], [0.97, -5.42, 35.61], [-5.61, -5.14, 35.73], [-2.07, -7.15, 35.68], [-0.04, -7.25, 34.36], [-1.08, -1.39, 32.87], [-0.98, -5.61, 32.67], [-4.58, -3.35, 32.88], [2.33, -4.07, 31.04], [-2.24, -10.97, 53.19], [0.97, -12.99, 53.38], [0.97, -8.95, 53.38], [4.46, -10.97, 53.38], [-0.06, -7.18, 52.0], [-1.06, -8.93, 50.54], [-1.07, -13.02, 50.53], [1.96, -7.18, 50.53], [2.14, -10.97, 50.52], [-0.06, -7.18, 47.48], [3.14, -9.21, 47.49], [3.15, -12.74, 47.49], [0.1, -10.97, 47.49], [2.13, -10.97, 46.07], [1.13, -12.74, 44.65], [1.12, -9.21, 44.65], [4.16, -10.98, 44.65], [-2.25, -10.98, 44.66], [2.13, -10.97, 41.64], [-1.24, -9.21, 41.65], [-1.23, -12.74, 41.64], [2.29, -7.18, 41.65], [-2.25, -10.97, 40.23], [3.32, -8.95, 38.81], [-3.26, -9.21, 38.81], [-0.22, -10.98, 38.81], [-0.06, -7.18, 38.81], [-2.29, -10.94, 35.86], [0.94, -12.99, 35.71], [0.97, -8.97, 35.77], [4.45, -11.0, 35.7], [-0.06, -14.78, 34.38], [-1.07, -9.09, 32.97], [-1.08, -13.05, 32.88], [2.02, -7.35, 32.9], [2.11, -10.94, 32.92]], "relaxed_positions_A": [[-0.03, -7.6, 7.1], [-2.19, -8.85, 9.16], [-0.01, -5.06, 9.12], [2.21, -6.31, 10.76], [-2.21, -6.33, 10.79], [0.0, -7.58, 12.42], [-4.38, -7.58, 12.42], [0.0, -5.06, 14.75], [-2.19, -8.85, 14.75], [-2.19, -6.32, 17.09], [2.19, -6.32, 17.09], [-4.38, -7.58, 18.72], [0.0, -7.58, 18.72], [0.0, -5.06, 20.34], [-2.19, -8.85, 20.34], [2.19, -6.32, 22.68], [-2.19, -6.32, 22.68], [-0.02, -7.54, 25.02], [2.19, -3.76, 25.03], [-2.17, -8.86, 26.64], [0.02, -5.03, 26.64], [2.2, -6.28, 28.24], [-2.19, -6.29, 28.33], [0.11, -7.69, 30.29], [-2.22, -3.81, 7.1], [-4.38, -5.06, 9.16], [4.37, -12.64, 9.12], [0.02, -2.52, 10.76], [2.17, -13.91, 10.79], [-2.19, -3.79, 12.42], [-6.57, -3.79, 12.42], [-2.19, -1.26, 14.75], [-4.38, -5.06, 14.75], [-4.38, -2.53, 17.09], [0.0, -2.53, 17.09], [-6.57, -3.79, 18.72], [-2.19, -3.79, 18.72], [-2.19, -1.26, 20.34], [-4.38, -5.06, 20.34], [0.0, -2.53, 22.68], [-4.38, -2.53, 22.68], [-2.18, -3.78, 25.03], [-6.55, -3.79, 25.01], [-4.37, -5.03, 26.64], [4.37, -12.59, 26.63], [0.04, -2.5, 28.34], [2.2, -13.86, 28.24], [-2.24, -3.64, 30.44], [2.16, -11.39, 7.1], [-0.0, -12.64, 9.16], [2.18, -8.85, 9.12], [4.39, -10.1, 10.76], [-0.02, -10.12, 10.79], [2.19, -11.37, 12.42], [-2.19, -11.37, 12.42], [2.19, -8.85, 14.75], [0.0, -12.64, 14.75], [0.0, -10.11, 17.09], [4.38, -10.11, 17.09], [-2.19, -11.37, 18.72], [2.19, -11.37, 18.72], [2.19, -8.85, 20.34], [0.0, -12.64, 20.34], [4.38, -10.11, 22.68], [0.0, -10.11, 22.68], [2.19, -11.37, 24.99], [4.37, -7.56, 24.99], [-0.03, -12.61, 26.64], [2.18, -8.85, 26.64], [4.33, -10.09, 28.2], [0.0, -10.13, 28.22], [-0.08, -14.9, 30.3], [-2.25, -3.42, 53.12], [0.96, -5.44, 53.31], [-5.6, -5.19, 53.31], [-2.11, -7.21, 53.31], [-0.06, -14.8, 51.93], [-1.06, -1.38, 50.47], [-1.07, -5.47, 50.46], [-4.61, -3.42, 50.47], [-4.43, -7.21, 50.46], [-0.06, -14.8, 47.41], [-3.43, -5.45, 47.42], [-3.42, -8.98, 47.42], [0.1, -3.42, 47.42], [-4.44, -7.22, 46.0], [1.12, -5.19, 44.58], [-5.45, -5.45, 44.58], [-2.41, -7.22, 44.58], [-2.25, -3.43, 44.59], [-4.44, -7.22, 41.57], [-1.24, -1.66, 41.58], [-1.23, -5.19, 41.57], [-4.28, -3.42, 41.58], [-2.25, -3.43, 40.16], [-3.25, -5.19, 38.74], [3.3, -13.04, 38.74], [-0.22, -3.43, 38.74], [-0.06, -14.8, 38.74], [-2.21, -3.51, 35.7], [0.97, -5.5, 35.7], [-5.63, -5.16, 35.76], [-2.05, -7.21, 35.72], [-0.03, -7.28, 34.35], [-1.13, -1.43, 32.92], [-0.98, -5.59, 32.76], [-4.59, -3.41, 32.9], [2.36, -4.03, 30.89], [-2.25, -11.0, 53.12], [0.96, -13.02, 53.31], [0.97, -8.99, 53.31], [4.46, -11.0, 53.31], [-0.06, -7.21, 51.93], [-1.06, -8.96, 50.47], [-1.07, -13.06, 50.46], [1.96, -7.22, 50.47], [2.13, -11.0, 50.46], [-0.06, -7.22, 47.41], [3.14, -9.24, 47.42], [3.15, -12.77, 47.42], [0.1, -11.01, 47.42], [2.13, -11.01, 46.0], [1.12, -12.77, 44.58], [1.11, -9.24, 44.58], [4.16, -11.01, 44.58], [-2.25, -11.01, 44.59], [2.13, -11.01, 41.57], [-1.24, -9.24, 41.58], [-1.23, -12.77, 41.57], [2.29, -7.21, 41.58], [-2.25, -11.01, 40.16], [3.31, -8.98, 38.74], [-3.26, -9.24, 38.74], [-0.22, -11.01, 38.74], [-0.06, -7.22, 38.74], [-2.28, -10.99, 35.72], [0.93, -13.02, 35.71], [0.98, -9.03, 35.77], [4.44, -11.01, 35.72], [-0.08, -14.81, 34.36], [-1.05, -9.1, 32.97], [-1.09, -13.07, 32.89], [2.03, -7.36, 32.92], [2.09, -11.02, 32.72]], "largest_force_eV_per_A": 0.036}, "notes_on_the_results": {"warnings": ["RbPrSe₂'s bare levels, and so the dipole, are those of its partly filled plane, and may be far from a real surface's. So may the line-up, where the crystals hardly bond.", "The joined cell has rearranged, moving an atom of Rb in RbPrSe₂ by 4.2 Å and an atom of Cs in Cs₂ZrCl₆ by 2.1 Å, and another search could end elsewhere.", "Alone, the slab of RbPrSe₂ has rearranged, moving an atom of Rb by 4.2 Å, much as in the joined cell. Its bare levels are that slab's, and the work is measured against it."]}, "run_times": ["structure search with the learned potential PET-MAD and D3 (144 atoms): 204 s on 16 vCPUs (AMD EPYC).", "r²SCAN+rVV10 potentials and edges of a bulk crystal in our DFT code, 2 runs (4 to 9 atoms): 6 to 8 s each on 16 vCPUs (AMD EPYC).", "HSE06 band edges of a bulk crystal in our DFT code (4 atoms): 21 s on 16 vCPUs (AMD EPYC).", "HSE06 band edges of a bulk crystal in our DFT code (9 atoms): 10 s on 16 vCPUs (AMD EPYC).", "r²SCAN+rVV10 relaxation of a slab in our DFT code, 3 runs (72 to 144 atoms): 77 to 449 s each on 16 vCPUs (Intel Xeon).", "r²SCAN+rVV10 single point of a slab in our DFT code, 3 runs (72 to 144 atoms): 161 to 269 s each on 16 vCPUs (Intel Xeon)."]}